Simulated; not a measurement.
{"formula": "Sr8AlRh3O16", "space_group": "I-42m", "property": "altermagnetism and spin splitting", "method": {"name": "r²SCAN", "program": "dft", "known_error": "Its classing of a given order agreed with a second analysis for all 137 antiferromagnets in our tests, so it is as sure as the calculated order and structure."}, "notes": ["These values belong to the calculated collinear order, which may well not be the real one, and another order would have others.", "The remaining notes are on the crystal's structure and ground state.", "Without a U, r²SCAN can turn an insulating oxide or halide with moments into a metal.", "r²SCAN can give a metal moments that are too large, or that the real one lacks, and can choose the wrong order."], "caution": "The crystal's structure or ground state is in some doubt; see the notes after the results.", "values": {"is_altermagnet": false, "largest_spin_moment_within_a_sphere_μB": 0.78}, "structure": {"cell": {"a": 5.439, "c": 25.422}, "sites": [["Sr", "4e", 0, 0, 0.1731], ["Sr", "4e", 0, 0, 0.3247], ["Sr", "8h", 0, 0.5, 0.0706], ["Al", "2a", 0, 0, 0], ["Rh", "2b", 0, 0, 0.5], ["Rh", "4d", 0, 0.5, 0.25], ["O", "4e", 0, 0, 0.0757], ["O", "4e", 0, 0, 0.4212], ["O", "8h", 0, 0.5, 0.169], ["O", "8i", 0.2013, 0.2013, 0.2495], ["O", "8i", 0.2471, 0.2471, 0]], "relaxed_in": "r²SCAN", "starting_structure": "a guess, made by putting other elements into another crystal's structure, and relaxing or resizing it with learned potentials"}, "ground_state": {"method": "r²SCAN", "program": "dft", "energy_above_hull_meV_per_atom": 0, "magnetic_order": "antiferromagnetic", "kind_of_order_is_decided_in_this_method": false}, "notes_on_the_results": {"notes": ["In the calculated order, spins are parallel out to 5.44 Å, and opposed in half of the Rh1–Rh2 pairs at 6.91 Å and in none of the Rh1–Rh1 pairs at 7.69 Å. An element's sites are numbered as they come in the structure. The real crystal's pattern can be another.", "It isn't an altermagnet, since a translation takes one spin's atoms to the other's, which makes the two spins' bands the same at every k-point. None of the orders that were searched is one.", "The remaining notes are on the crystal's structure and ground state.", "The magnetic order is undecided, since the lowest states are too close to rank with confidence.", "In its magnetic order, a distortion strains the crystal by up to 0.3% and shifts atoms by up to 0.01 Å, which is averaged out in the structure that is given.", "The ground state leaves out spin–orbit coupling, which is strong on Rh, and can change or remove the moments, and with them the order and any gap."]}}